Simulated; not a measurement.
{"material": "P4mm BaTiO₃(100) on Fm-3m PbS(110)", "family": "junctions of semiconductors and insulators", "design": {"substrate": "PbS", "film": "BaTiO3", "fit": 1}, "method": "One abrupt interface between two stoichiometric slabs in vacuum, at 0 K, with the film strained to the substrate. Indices are on the axes of each space group's standard setting. Each crystal was relaxed beforehand in r²SCAN+rVV10 in VASP. The learned potential PET-MAD ranked its faces and endings, and with D3 chose the arrangement, and but for magnetic metals and some other magnets set the film's thinning and inner displacements and each slab's far face, which DFT holds as they are. r²SCAN+rVV10 in our DFT code (PAW, 480 eV, dipole correction) relaxed up to 6 Å on each side of the interface, and the same atoms of each slab alone, for up to three pairs of endings. The values are those of the pair with the highest work of separation less the cost of its two cuts, which is the potential's. Band edges are those of the unstrained bulk crystals in HSE06, plus any spin–orbit shift, lined up by the atoms' potentials in each slab's middle, and followed to the interface along any field there. The spin–orbit shifts of PbS are HSE06's own, on that build. They're how far the whole zone's edges move, against the mean potential, when the coupling is turned on. The spin–orbit shifts of BaTiO₃ are from r²SCAN in VASP.", "check_against_measurements": {"summary": "The valence offsets were compared with published measurements on 103 pairs, whatever face was measured, and the conduction offsets on 40, many of them derived from measured gaps. They were 0.91 and 0.93 eV off (root mean square). Half of the valence offsets were within 0.38 eV, but 19 missed by over 1 eV, and the worst by 3.9 eV. Sorted afterwards, those with a face that is said to be made neutral by a partly filled plane, or with a warning of a field, did no better than predicting no change, and those with a gap of over 6 eV were about 1.2 eV off. The work and the dipole are unchecked. About a fifth of the library was added after this comparison: most of its magnets, ordered alloys and semimetals, every crystal of over 24 atoms, and those with Pr, Nd or a noble gas.", "properties": {"valence offset": {"bar": "missed, with a mean error in a change of 0.92 eV, against a bar of 0.35 and 1.76 for predicting no change", "least_change_taken_as_resolved": "0.95 eV"}, "conduction offset": {"bar": "missed, with a mean error in a change of 0.70 eV, against a bar of 0.35 and 1.42 for predicting no change", "least_change_taken_as_resolved": "0.95 eV"}}}, "known_limit": "Our DFT code often warns that a k-mesh, which is shifted off Γ, lacks the crystal's symmetry. For 107 bulk crystals with that warning, the HSE06 gaps were within 0.1 eV of VASP's. Its effect on the slabs is untested.", "warnings": ["Nothing tests how far the two crystals would react in time, or whether this interface could be grown. Other faces, endings or oxygen contents can give very different values."], "caution": "Some of these results are doubtful; see the notes after them.", "substrate": {"formula": "PbS", "space_group": "Fm-3m", "lattice_lengths_A": [5.944, 5.944, 5.944], "face": "(110)", "cells_in_the_ending": 1, "outer_planes_before_relaxing": "PbS, PbS at 2.1 Å", "on_the_relaxed_bare_face": "each element's outermost atom lies at a depth of 0.0 Å for Pb and 0.1 Å for S", "hse06_gap_eV": 0.3, "r2scan_rvv10_gap_without_spin_orbit_coupling_eV": 0.59, "spin_orbit_coupling_included": true, "bare_ionisation_energy_eV": 4.56, "bare_electron_affinity_eV": 4.26}, "film": {"formula": "BaTiO3", "space_group": "P4mm", "lattice_lengths_A": [3.976, 3.976, 4.038], "face": "(100)", "cells_in_the_ending": 1, "outer_planes_before_relaxing": "TiO₂, BaO at 2.0 Å", "on_the_relaxed_bare_face": "each element's outermost atom lies at a depth of 0.0 Å for O, 0.1 Å for Ti and 1.9 Å for Ba", "note": "The lattice lengths are the unstrained crystal's, and the bare levels the strained film's.", "hse06_gap_eV": 3.28, "r2scan_rvv10_gap_without_spin_orbit_coupling_eV": 2.21, "spin_orbit_coupling_included": true, "bare_ionisation_energy_eV": 7.43, "bare_electron_affinity_eV": 4.15}, "fit": "3 cells of BaTiO₃(100) on 2 of PbS(110), with [001] along [1-10], in 50.0 Å² and 119 atoms; the film is strained by +4.1% and −0.3% in the plane and −0.8% along its normal", "values": {"valence_offset_eV": -2.57, "conduction_offset_eV": 0.41, "work_of_separation_J_per_m2": 0.89, "shortest_distance_across_A": 2.49, "interface_dipole_eV": 0.3, "alignment": "straddling (type I), with the lower conduction edge in PbS and the higher valence edge in PbS"}, "standard_errors": {}, "definitions": {"valence_offset_eV": "The film's valence edge less the substrate's.", "conduction_offset_eV": "The film's conduction edge less the substrate's.", "work_of_separation_J_per_m2": "The energy to part the interface into two relaxed slabs, with the film still strained.", "shortest_distance_across_A": "The shortest distance between an atom of the substrate and one of the film.", "interface_dipole_eV": "How far joining raises the film's levels against the substrate's, from where a common vacuum level puts them."}, "search": ["the learned potential PET-MAD, with D3's dispersion, relaxed 32 placings of 2 pairs of endings, and has a work of separation of 0.91 J/m² for this one", "PbS ends, before relaxing and in one cell of its face, in PbS, PbS at 2.1 Å", "BaTiO₃ ends, before relaxing and in one cell of its face, in TiO₂, BaO at 2.0 Å"], "other_endings": ["in the same DFT with BaTiO₃ ending in BaO, TiO₂ at 2.0 Å, which ranks 0.37 J/m² behind: valence offset −1.24 eV, conduction offset +1.74 eV, dipole −1.83 eV and work of separation 0.52 J/m², with a bare ionisation energy of 3.98 eV for BaTiO₃ and O–Pb nearest across (its joined cell's furthest atom, of Pb, moved 0.33 Å; less sure, for a field in a slab)"], "bonding": "shortest distance across 2.49 Å (Ti–S, the film's atom first); contacts within 1.17 times their covalent radii and 0.7 Å of both atoms' shortest: Ti–S 4.0 per nm² at 2.49–2.67 Å, Ti–Pb 2.0 per nm² at 3.04 Å", "structure": {"cell_A": [[4.203, 0.0, 0.0], [0.0, 11.889, 0.0], [0.0, 0.0, 56.0]], "symbols": "Pb S Pb S Pb S Pb S Pb S Pb S Pb S Pb S Pb S Pb S Pb S Pb S Pb S Pb S Pb S Pb S Pb S Pb S Pb S Pb S Pb S Pb S Ba O Ti O O Ba O Ti O O Ba O Ti O O Ba O Ti O O Ba O Ti O O Ba O Ti O O Ba O Ti O O Ba O Ti O O Ba O Ti O O Ba O Ti O O Ba O Ti O O Ba O Ti O O Ba O Ti O O Ba O Ti O O Ba O Ti O O", "substrate_atoms": 44, "positions_from_the_learned_potential_A": [[0.0, 0.22, 7.41], [4.2, 2.88, 7.49], [2.1, 3.02, 9.33], [2.1, 0.03, 9.26], [4.2, 0.08, 11.63], [0.0, 2.87, 11.66], [2.1, 2.97, 13.65], [2.1, 0.0, 13.65], [0.0, 0.0, 15.76], [0.0, 2.97, 15.76], [2.1, 2.97, 17.86], [2.1, 0.0, 17.86], [0.0, 0.0, 19.96], [0.0, 2.97, 19.96], [2.1, 2.97, 22.06], [2.1, 0.0, 22.06], [4.2, 0.05, 24.17], [0.0, 2.94, 24.25], [2.11, 3.27, 26.59], [2.05, 11.71, 26.47], [4.12, 11.29, 28.26], [0.02, 4.16, 28.42], [0.0, 6.17, 7.41], [4.2, 8.83, 7.49], [2.1, 8.96, 9.33], [2.1, 5.98, 9.26], [4.2, 6.03, 11.63], [0.0, 8.81, 11.66], [2.1, 8.92, 13.65], [2.1, 5.94, 13.65], [0.0, 5.94, 15.76], [0.0, 8.92, 15.76], [2.1, 8.92, 17.86], [2.1, 5.94, 17.86], [0.0, 5.94, 19.96], [0.0, 8.92, 19.96], [2.1, 8.92, 22.06], [2.1, 5.94, 22.06], [4.2, 5.87, 24.15], [4.2, 8.96, 24.1], [2.06, 8.75, 26.16], [2.11, 5.92, 26.02], [2.38, 6.21, 29.04], [0.0, 8.66, 28.25], [2.41, 10.29, 48.54], [0.11, 0.4, 48.59], [0.34, 0.37, 46.71], [2.19, 0.39, 46.71], [0.16, 10.31, 46.69], [2.38, 10.28, 44.68], [0.14, 0.41, 44.69], [0.35, 0.32, 42.74], [2.16, 0.41, 42.74], [0.15, 10.34, 42.74], [2.37, 10.27, 40.77], [0.15, 0.41, 40.77], [0.35, 0.32, 38.8], [2.16, 0.41, 38.8], [0.15, 10.34, 38.8], [2.37, 10.27, 36.83], [0.15, 0.41, 36.83], [0.36, 0.33, 34.93], [2.16, 0.39, 34.88], [0.15, 10.33, 34.87], [2.37, 10.26, 32.86], [0.15, 0.39, 32.96], [0.38, 0.37, 31.14], [2.14, 0.4, 30.99], [0.11, 10.38, 30.93], [2.41, 2.36, 48.54], [0.11, 4.36, 48.59], [0.34, 4.33, 46.71], [2.19, 4.35, 46.71], [0.16, 2.38, 46.69], [2.38, 2.35, 44.68], [0.14, 4.37, 44.69], [0.35, 4.28, 42.74], [2.16, 4.37, 42.74], [0.15, 2.41, 42.74], [2.37, 2.35, 40.77], [0.15, 4.37, 40.77], [0.35, 4.28, 38.8], [2.16, 4.37, 38.8], [0.15, 2.41, 38.8], [2.37, 2.35, 36.83], [0.15, 4.37, 36.83], [0.34, 4.31, 34.86], [2.15, 4.36, 34.85], [0.15, 2.41, 34.86], [2.37, 2.37, 32.89], [0.12, 4.39, 32.85], [0.33, 4.16, 30.91], [2.11, 4.38, 30.9], [0.14, 2.34, 31.01], [2.41, 6.33, 48.54], [0.11, 8.33, 48.59], [0.34, 8.3, 46.71], [2.19, 8.31, 46.71], [0.16, 6.35, 46.69], [2.38, 6.32, 44.68], [0.14, 8.33, 44.69], [0.35, 8.25, 42.74], [2.16, 8.33, 42.74], [0.15, 6.37, 42.74], [2.37, 6.31, 40.77], [0.15, 8.34, 40.77], [0.35, 8.25, 38.8], [2.16, 8.33, 38.8], [0.15, 6.37, 38.8], [2.37, 6.31, 36.83], [0.15, 8.34, 36.83], [0.34, 8.25, 34.87], [2.15, 8.31, 34.85], [0.14, 6.37, 34.85], [2.35, 6.32, 32.82], [0.13, 8.33, 32.86], [0.33, 8.35, 30.94], [2.09, 8.33, 30.92], [0.04, 6.45, 30.73]], "relaxed_positions_A": [[0.0, 0.22, 7.41], [4.2, 2.88, 7.49], [2.1, 3.02, 9.33], [2.1, 0.03, 9.26], [4.2, 0.08, 11.63], [0.0, 2.87, 11.66], [2.1, 2.97, 13.65], [2.1, 0.0, 13.65], [0.0, 0.0, 15.76], [0.0, 2.97, 15.76], [2.1, 2.97, 17.86], [2.1, 0.0, 17.86], [0.0, 0.0, 19.96], [0.0, 2.97, 19.96], [2.1, 2.97, 22.06], [2.1, 0.0, 22.06], [4.19, 0.03, 24.14], [0.01, 2.94, 24.29], [2.11, 3.24, 26.55], [2.05, 11.71, 26.48], [4.11, 11.29, 28.28], [0.04, 4.16, 28.43], [0.0, 6.17, 7.41], [4.2, 8.83, 7.49], [2.1, 8.96, 9.33], [2.1, 5.98, 9.26], [4.2, 6.03, 11.63], [0.0, 8.81, 11.66], [2.1, 8.92, 13.65], [2.1, 5.94, 13.65], [0.0, 5.94, 15.76], [0.0, 8.92, 15.76], [2.1, 8.92, 17.86], [2.1, 5.94, 17.86], [0.0, 5.94, 19.96], [0.0, 8.92, 19.96], [2.1, 8.92, 22.06], [2.1, 5.94, 22.06], [4.2, 5.87, 24.14], [4.2, 8.95, 24.12], [2.06, 8.73, 26.15], [2.12, 5.92, 26.03], [2.37, 6.18, 28.99], [-0.0, 8.66, 28.28], [2.4, 10.3, 48.53], [0.11, 0.41, 48.58], [0.33, 0.38, 46.71], [2.18, 0.39, 46.7], [0.16, 10.31, 46.68], [2.37, 10.29, 44.68], [0.13, 0.41, 44.69], [0.34, 0.33, 42.73], [2.16, 0.41, 42.73], [0.15, 10.34, 42.73], [2.37, 10.28, 40.76], [0.14, 0.42, 40.76], [0.34, 0.33, 38.79], [2.16, 0.41, 38.79], [0.15, 10.34, 38.79], [2.37, 10.28, 36.82], [0.14, 0.42, 36.82], [0.35, 0.34, 34.91], [2.16, 0.39, 34.88], [0.15, 10.33, 34.86], [2.37, 10.26, 32.84], [0.15, 0.4, 32.94], [0.38, 0.37, 31.12], [2.14, 0.4, 30.98], [0.12, 10.38, 30.93], [2.4, 2.37, 48.53], [0.11, 4.37, 48.58], [0.33, 4.34, 46.71], [2.18, 4.36, 46.7], [0.16, 2.39, 46.68], [2.37, 2.36, 44.68], [0.13, 4.38, 44.69], [0.34, 4.29, 42.73], [2.16, 4.38, 42.73], [0.15, 2.42, 42.73], [2.37, 2.35, 40.76], [0.14, 4.38, 40.76], [0.34, 4.29, 38.79], [2.16, 4.38, 38.79], [0.15, 2.42, 38.79], [2.37, 2.35, 36.82], [0.14, 4.38, 36.82], [0.34, 4.32, 34.84], [2.15, 4.37, 34.84], [0.15, 2.41, 34.85], [2.37, 2.38, 32.87], [0.12, 4.4, 32.86], [0.33, 4.17, 30.9], [2.11, 4.38, 30.91], [0.15, 2.35, 31.01], [2.4, 6.33, 48.53], [0.11, 8.33, 48.58], [0.33, 8.3, 46.71], [2.18, 8.32, 46.7], [0.16, 6.35, 46.68], [2.37, 6.32, 44.68], [0.13, 8.34, 44.69], [0.34, 8.25, 42.73], [2.16, 8.34, 42.73], [0.15, 6.38, 42.73], [2.37, 6.32, 40.76], [0.14, 8.34, 40.76], [0.34, 8.25, 38.79], [2.16, 8.34, 38.79], [0.15, 6.38, 38.79], [2.37, 6.32, 36.82], [0.14, 8.34, 36.82], [0.34, 8.26, 34.84], [2.15, 8.31, 34.85], [0.14, 6.37, 34.84], [2.35, 6.32, 32.8], [0.13, 8.34, 32.86], [0.33, 8.34, 30.91], [2.09, 8.33, 30.92], [0.06, 6.44, 30.75]], "largest_force_eV_per_A": 0.032}, "notes_on_the_results": {"warnings": ["Spin–orbit coupling may close or invert PbS's gap, so its edges may be out by a few tenths of an eV.", "In the slab of BaTiO₃, the elements' potentials have shifted from the bulk's by amounts that differ by 0.47 eV, and their mean places its edges.", "The joined cell has rearranged, moving an atom of Pb in PbS by 2.0 Å, and another search could end elsewhere.", "The comparison with measurements had no search of the whole zone, and took every spin–orbit shift from r²SCAN, so it doesn't test how the edges of PbS are found here."]}, "run_times": ["structure search with the learned potential PET-MAD and D3 (119 atoms): 296 s on 16 vCPUs (AMD EPYC).", "r²SCAN+rVV10 potentials and edges of a bulk crystal in our DFT code, 2 runs (2 to 5 atoms): 5 to 7 s each on 16 vCPUs (AMD EPYC, Intel Xeon).", "HSE06 band edges of a bulk crystal in our DFT code, 2 runs (2 to 5 atoms): 8 to 14 s each on 16 vCPUs (AMD EPYC, Intel Xeon).", "r²SCAN+rVV10 relaxation of a slab in our DFT code, 5 runs (44 to 119 atoms): 24 to 596 s each on 16 vCPUs (AMD EPYC).", "r²SCAN+rVV10 single point of a slab in our DFT code, 5 runs (44 to 119 atoms): 17 to 199 s each on 16 vCPUs (AMD EPYC).", "HSE06 band edges of PbS, at listed points and over the zone, in our DFT code (2 atoms): 9 s on 16 vCPUs (AMD EPYC).", "HSE06 band edges of PbS over the zone, without and with spin–orbit coupling, each started from r²SCAN, in our DFT code (2 atoms): 54 s on 16 vCPUs (Intel Xeon).", "HSE06 band edges of BaTiO₃, at listed points and over the zone, in our DFT code (5 atoms): 11 s on 16 vCPUs (AMD EPYC)."]}